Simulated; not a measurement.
{"material": "Pnnm RuSb₂(010) on P6₃mc AlN(10-10)", "family": "junctions of semiconductors and insulators", "design": {"substrate": "AlN", "film": "RuSb2", "fit": 1}, "method": "One abrupt interface between two stoichiometric slabs in vacuum, at 0 K, with the film strained to the substrate. Indices are on the axes of each space group's standard setting. Each crystal was relaxed beforehand in r²SCAN+rVV10 in VASP. The learned potential PET-MAD ranked its faces and endings, and with D3 chose the arrangement, and but for magnetic metals and some other magnets set the film's thinning and inner displacements and each slab's far face, which DFT holds as they are. r²SCAN+rVV10 in our DFT code (PAW, 480 eV, dipole correction) relaxed up to 6 Å on each side of the interface, and the same atoms of each slab alone, for up to three pairs of endings. The values are those of the pair with the highest work of separation less the cost of its two cuts, which is the potential's less what the bare slabs gain in DFT. Band edges are those of the unstrained bulk crystals in HSE06, plus any spin–orbit shift from r²SCAN in VASP, lined up by the atoms' potentials in each slab's middle, and followed to the interface along any field there.", "check_against_measurements": {"summary": "The valence offsets were compared with published measurements on 103 pairs, whatever face was measured, and the conduction offsets on 40, many of them derived from measured gaps. They were 0.91 and 0.93 eV off (root mean square). Half of the valence offsets were within 0.38 eV, but 19 missed by over 1 eV, and the worst by 3.9 eV. Sorted afterwards, those with a face that is said to be made neutral by a partly filled plane, or with a warning of a field, did no better than predicting no change, and those with a gap of over 6 eV were about 1.2 eV off. The work and the dipole are unchecked. About a fifth of the library was added after this comparison: most of its magnets, ordered alloys and semimetals, every crystal of over 24 atoms, and those with Pr, Nd or a noble gas.", "properties": {"valence offset": {"bar": "missed, with a mean error in a change of 0.92 eV, against a bar of 0.35 and 1.76 for predicting no change", "least_change_taken_as_resolved": "0.95 eV"}, "conduction offset": {"bar": "missed, with a mean error in a change of 0.70 eV, against a bar of 0.35 and 1.42 for predicting no change", "least_change_taken_as_resolved": "0.95 eV"}}}, "warnings": ["Nothing tests how far the two crystals would react in time, or whether this interface could be grown. Other faces, endings or oxygen contents can give very different values."], "caution": "Some of these results are doubtful; see the notes after them.", "substrate": {"formula": "AlN", "space_group": "P6_3mc", "lattice_lengths_A": [3.102, 3.102, 4.972], "face": "(10-10)", "cells_in_the_ending": 1, "outer_planes_before_relaxing": "AlN, AlN at 0.9 Å, AlN at 2.7 Å", "on_the_relaxed_bare_face": "each element's outermost atom lies at a depth of 0.0 Å for N and 0.2 Å for Al", "hse06_gap_eV": 5.64, "r2scan_rvv10_gap_without_spin_orbit_coupling_eV": 4.88, "spin_orbit_coupling_included": false, "bare_ionisation_energy_eV": 6.85, "bare_electron_affinity_eV": 1.21}, "film": {"formula": "RuSb2", "space_group": "Pnnm", "lattice_lengths_A": [5.96, 6.696, 3.201], "face": "(010)", "cells_in_the_ending": 1, "outer_planes_before_relaxing": "Sb, Ru at 0.9 Å, Sb at 1.9 Å", "on_the_relaxed_bare_face": "each element's outermost atom lies at a depth of 0.0 Å for Sb and 1.1 Å for Ru", "note": "The lattice lengths are the unstrained crystal's, and the bare levels the strained film's.", "hse06_gap_eV": 0.52, "r2scan_rvv10_gap_without_spin_orbit_coupling_eV": 0.17, "spin_orbit_coupling_included": true, "bare_ionisation_energy_eV": 5.3, "bare_electron_affinity_eV": 4.77}, "fit": "3 cells of RuSb₂(010) on 4 of AlN(10-10), with [100] along [1-210], in 61.7 Å² and 175 atoms; the film is strained by +4.1% and +3.5% in the plane and −1.7% along its normal", "values": {"valence_offset_eV": 2.31, "conduction_offset_eV": -2.81, "work_of_separation_J_per_m2": 1.23, "shortest_distance_across_A": 2.18, "interface_dipole_eV": 0.76, "alignment": "straddling (type I), with the lower conduction edge in RuSb₂ and the higher valence edge in RuSb₂"}, "standard_errors": {}, "definitions": {"valence_offset_eV": "The film's valence edge less the substrate's.", "conduction_offset_eV": "The film's conduction edge less the substrate's.", "work_of_separation_J_per_m2": "The energy to part the interface into two relaxed slabs, with the film still strained.", "shortest_distance_across_A": "The shortest distance between an atom of the substrate and one of the film.", "interface_dipole_eV": "How far joining raises the film's levels against the substrate's, from where a common vacuum level puts them."}, "search": ["the learned potential PET-MAD, with D3's dispersion, relaxed 32 placings, and has a work of separation of 1.36 J/m² for this one", "AlN ends, before relaxing and in one cell of its face, in AlN, AlN at 0.9 Å, AlN at 2.7 Å", "RuSb₂ ends, before relaxing and in one cell of its face, in Sb, Ru at 0.9 Å, Sb at 1.9 Å"], "other_endings": [], "bonding": "shortest distance across 2.18 Å (Sb–N, the film's atom first); contacts within 1.17 times their covalent radii and 0.7 Å of both atoms' shortest: Sb–N 3.2 per nm² at 2.18–2.19 Å, Sb–Al 3.2 per nm² at 2.52–2.78 Å, Ru–Al 3.2 per nm² at 2.54–2.98 Å", "structure": {"cell_A": [[6.203, 0.0, 0.0], [0.0, 9.944, 0.0], [0.0, 0.0, 53.76]], "symbols": "Al N Al N Al N Al N Al N Al N Al N Al N Al N Al N Al N Al N Al N Al N Al N Al N Al N Al N Al N Al N Al N Al N Al N Al N Al N Al N Al N Al N Al N Al N Al N Al N Al N Al N Al N Al N Al N Al N Al N Al N Al N Al N Al N Al N Al N Al N Al N Al N Al N Al N Al N Al N Al N Al N Al N Al N Sb Ru Sb Sb Ru Sb Sb Ru Sb Sb Ru Sb Sb Ru Sb Sb Ru Sb Sb Ru Sb Sb Ru Sb Sb Ru Sb Sb Ru Sb Sb Ru Sb Sb Ru Sb Sb Ru Sb Sb Ru Sb Sb Ru Sb Sb Ru Sb Sb Ru Sb Sb Ru Sb Sb Ru Sb Sb Ru Sb Sb Ru Sb", "substrate_atoms": 112, "positions_from_the_learned_potential_A": [[3.1, 4.84, 7.02], [3.1, 3.09, 6.82], [1.55, 2.5, 7.59], [1.55, 0.6, 7.65], [1.55, 4.95, 9.5], [1.55, 3.06, 9.46], [6.2, 2.49, 10.34], [6.2, 0.59, 10.35], [3.1, 4.96, 12.14], [3.1, 3.07, 12.14], [1.55, 2.48, 13.04], [1.55, 0.58, 13.04], [1.55, 4.96, 14.83], [1.55, 3.07, 14.83], [0.0, 2.48, 15.72], [0.0, 0.58, 15.72], [3.1, 4.96, 17.51], [3.1, 3.07, 17.51], [1.55, 2.48, 18.41], [1.55, 0.58, 18.41], [1.56, 4.97, 20.21], [1.56, 3.07, 20.21], [6.19, 2.48, 21.04], [6.19, 0.59, 21.06], [3.13, 4.97, 22.99], [3.11, 3.07, 22.94], [1.54, 2.39, 23.6], [1.53, 0.5, 23.67], [3.1, 9.81, 7.02], [3.1, 8.06, 6.82], [1.55, 7.48, 7.59], [1.55, 5.58, 7.65], [1.55, 9.92, 9.5], [1.55, 8.04, 9.46], [6.2, 7.46, 10.34], [6.2, 5.56, 10.35], [3.1, 9.94, 12.14], [3.1, 8.04, 12.14], [1.55, 7.45, 13.04], [1.55, 5.55, 13.04], [1.55, 9.94, 14.83], [1.55, 8.04, 14.83], [0.0, 7.45, 15.72], [0.0, 5.55, 15.72], [3.1, 9.94, 17.51], [3.1, 8.04, 17.51], [1.55, 7.45, 18.41], [1.55, 5.55, 18.41], [1.56, 9.94, 20.2], [1.57, 8.03, 20.22], [6.18, 7.44, 21.03], [6.19, 5.55, 21.1], [3.18, 9.93, 22.94], [3.18, 8.05, 22.9], [1.54, 7.49, 23.41], [1.51, 5.68, 23.71], [6.2, 4.84, 7.02], [6.2, 3.09, 6.82], [4.65, 2.5, 7.59], [4.65, 0.6, 7.65], [4.65, 4.95, 9.5], [4.65, 3.06, 9.46], [3.1, 2.49, 10.34], [3.1, 0.59, 10.35], [6.2, 4.96, 12.14], [6.2, 3.07, 12.14], [4.65, 2.48, 13.04], [4.65, 0.58, 13.04], [4.65, 4.96, 14.83], [4.65, 3.07, 14.83], [3.1, 2.48, 15.72], [3.1, 0.58, 15.72], [6.2, 4.96, 17.51], [6.2, 3.07, 17.51], [4.65, 2.48, 18.41], [4.65, 0.58, 18.41], [4.64, 4.96, 20.2], [4.64, 3.07, 20.19], [3.12, 2.48, 21.09], [3.11, 0.58, 21.13], [6.15, 4.96, 22.9], [6.19, 3.07, 22.83], [4.69, 2.46, 23.78], [4.67, 0.64, 23.82], [6.2, 9.81, 7.02], [6.2, 8.06, 6.82], [4.65, 7.48, 7.59], [4.65, 5.58, 7.65], [4.65, 9.92, 9.5], [4.65, 8.04, 9.46], [3.1, 7.46, 10.34], [3.1, 5.56, 10.35], [6.2, 9.94, 12.14], [6.2, 8.04, 12.14], [4.65, 7.45, 13.04], [4.65, 5.55, 13.04], [4.65, 9.94, 14.83], [4.65, 8.04, 14.83], [3.1, 7.45, 15.72], [3.1, 5.55, 15.72], [6.2, 9.94, 17.51], [6.2, 8.04, 17.51], [4.65, 7.45, 18.41], [4.65, 5.55, 18.41], [4.64, 9.94, 20.18], [4.65, 8.05, 20.18], [3.14, 7.44, 21.07], [3.1, 5.54, 21.15], [6.12, 0.0, 22.83], [6.14, 8.06, 22.8], [4.69, 7.38, 23.89], [4.67, 5.49, 23.88], [3.27, 2.94, 46.94], [5.06, 1.29, 45.91], [0.86, 2.94, 45.19], [3.97, 1.29, 43.62], [2.04, 2.94, 42.76], [0.11, 1.29, 41.84], [3.21, 2.95, 40.37], [5.15, 1.28, 39.46], [0.88, 2.94, 38.56], [3.99, 1.28, 37.08], [2.05, 2.94, 36.17], [0.11, 1.29, 35.26], [3.21, 2.95, 33.79], [5.15, 1.28, 32.88], [0.88, 2.94, 31.97], [3.99, 1.28, 30.49], [2.07, 2.93, 29.55], [0.09, 1.24, 28.68], [3.44, 2.93, 27.13], [5.2, 1.02, 26.22], [0.72, 2.96, 25.95], [3.27, 6.26, 46.94], [5.06, 4.6, 45.91], [0.86, 6.26, 45.19], [3.97, 4.6, 43.62], [2.04, 6.26, 42.76], [0.11, 4.6, 41.84], [3.21, 6.26, 40.37], [5.15, 4.6, 39.46], [0.88, 6.25, 38.56], [3.99, 4.59, 37.08], [2.05, 6.25, 36.17], [0.11, 4.6, 35.26], [3.21, 6.26, 33.79], [5.15, 4.6, 32.88], [0.88, 6.25, 31.97], [3.99, 4.59, 30.49], [2.07, 6.26, 29.59], [0.08, 4.62, 28.72], [3.39, 6.33, 27.32], [5.17, 4.85, 26.26], [1.04, 6.18, 25.77], [3.27, 9.57, 46.94], [5.06, 7.92, 45.91], [0.86, 9.57, 45.19], [3.97, 7.92, 43.62], [2.04, 9.57, 42.76], [0.11, 7.92, 41.84], [3.21, 9.57, 40.37], [5.15, 7.91, 39.46], [0.88, 9.57, 38.56], [3.99, 7.9, 37.08], [2.05, 9.57, 36.17], [0.11, 7.92, 35.26], [3.21, 9.57, 33.79], [5.15, 7.91, 32.88], [0.88, 9.57, 31.97], [3.99, 7.9, 30.49], [2.08, 9.57, 29.57], [0.15, 7.92, 28.75], [3.36, 9.51, 27.26], [5.28, 7.9, 26.36], [1.05, 9.58, 25.61]], "relaxed_positions_A": [[3.1, 4.84, 7.02], [3.1, 3.09, 6.82], [1.55, 2.5, 7.59], [1.55, 0.6, 7.65], [1.55, 4.95, 9.5], [1.55, 3.06, 9.46], [6.2, 2.49, 10.34], [6.2, 0.59, 10.35], [3.1, 4.96, 12.14], [3.1, 3.07, 12.14], [1.55, 2.48, 13.04], [1.55, 0.58, 13.04], [1.55, 4.96, 14.83], [1.55, 3.07, 14.83], [0.0, 2.48, 15.72], [0.0, 0.58, 15.72], [3.1, 4.96, 17.51], [3.1, 3.07, 17.51], [1.55, 2.48, 18.41], [1.55, 0.58, 18.41], [1.55, 4.97, 20.22], [1.56, 3.07, 20.2], [6.19, 2.48, 21.05], [6.19, 0.59, 21.07], [3.12, 4.98, 23.0], [3.11, 3.08, 22.92], [1.53, 2.39, 23.63], [1.53, 0.49, 23.71], [3.1, 9.81, 7.02], [3.1, 8.06, 6.82], [1.55, 7.48, 7.59], [1.55, 5.58, 7.65], [1.55, 9.92, 9.5], [1.55, 8.04, 9.46], [6.2, 7.46, 10.34], [6.2, 5.56, 10.35], [3.1, 9.94, 12.14], [3.1, 8.04, 12.14], [1.55, 7.45, 13.04], [1.55, 5.55, 13.04], [1.55, 9.94, 14.83], [1.55, 8.04, 14.83], [0.0, 7.45, 15.72], [0.0, 5.55, 15.72], [3.1, 9.94, 17.51], [3.1, 8.04, 17.51], [1.55, 7.45, 18.41], [1.55, 5.55, 18.41], [1.56, 9.94, 20.22], [1.56, 8.03, 20.22], [6.17, 7.44, 21.05], [6.2, 5.55, 21.1], [3.18, 9.94, 22.97], [3.16, 8.05, 22.93], [1.51, 7.52, 23.47], [1.52, 5.69, 23.73], [6.2, 4.84, 7.02], [6.2, 3.09, 6.82], [4.65, 2.5, 7.59], [4.65, 0.6, 7.65], [4.65, 4.95, 9.5], [4.65, 3.06, 9.46], [3.1, 2.49, 10.34], [3.1, 0.59, 10.35], [6.2, 4.96, 12.14], [6.2, 3.07, 12.14], [4.65, 2.48, 13.04], [4.65, 0.58, 13.04], [4.65, 4.96, 14.83], [4.65, 3.07, 14.83], [3.1, 2.48, 15.72], [3.1, 0.58, 15.72], [6.2, 4.96, 17.51], [6.2, 3.07, 17.51], [4.65, 2.48, 18.41], [4.65, 0.58, 18.41], [4.64, 4.97, 20.21], [4.64, 3.07, 20.19], [3.11, 2.48, 21.1], [3.11, 0.58, 21.13], [6.16, 4.97, 22.92], [6.2, 3.08, 22.82], [4.69, 2.49, 23.78], [4.68, 0.67, 23.82], [6.2, 9.81, 7.02], [6.2, 8.06, 6.82], [4.65, 7.48, 7.59], [4.65, 5.58, 7.65], [4.65, 9.92, 9.5], [4.65, 8.04, 9.46], [3.1, 7.46, 10.34], [3.1, 5.56, 10.35], [6.2, 9.94, 12.14], [6.2, 8.04, 12.14], [4.65, 7.45, 13.04], [4.65, 5.55, 13.04], [4.65, 9.94, 14.83], [4.65, 8.04, 14.83], [3.1, 7.45, 15.72], [3.1, 5.55, 15.72], [6.2, 9.94, 17.51], [6.2, 8.04, 17.51], [4.65, 7.45, 18.41], [4.65, 5.55, 18.41], [4.64, 9.94, 20.2], [4.64, 8.05, 20.18], [3.13, 7.44, 21.11], [3.1, 5.55, 21.15], [6.12, 0.0, 22.87], [6.11, 8.06, 22.8], [4.69, 7.38, 23.96], [4.66, 5.49, 23.85], [3.36, 2.95, 47.04], [5.15, 1.3, 46.01], [0.95, 2.95, 45.28], [4.06, 1.3, 43.72], [2.13, 2.96, 42.86], [0.2, 1.3, 41.94], [3.3, 2.96, 40.47], [5.24, 1.3, 39.56], [0.97, 2.95, 38.65], [4.08, 1.29, 37.18], [2.14, 2.95, 36.27], [0.2, 1.3, 35.36], [3.3, 2.96, 33.89], [5.24, 1.3, 32.98], [0.97, 2.95, 32.07], [4.08, 1.29, 30.59], [2.16, 2.94, 29.69], [0.18, 1.26, 28.77], [3.47, 2.93, 27.3], [5.27, 1.04, 26.32], [0.89, 2.96, 26.0], [3.36, 6.27, 47.04], [5.15, 4.62, 46.01], [0.95, 6.27, 45.28], [4.06, 4.61, 43.72], [2.13, 6.27, 42.86], [0.2, 4.61, 41.94], [3.3, 6.27, 40.47], [5.24, 4.61, 39.56], [0.97, 6.27, 38.65], [4.08, 4.6, 37.18], [2.14, 6.27, 36.27], [0.2, 4.61, 35.36], [3.3, 6.27, 33.89], [5.24, 4.61, 32.98], [0.97, 6.27, 32.07], [4.08, 4.6, 30.59], [2.15, 6.27, 29.68], [0.17, 4.62, 28.81], [3.48, 6.33, 27.38], [5.26, 4.84, 26.39], [1.12, 6.11, 25.83], [3.36, 9.58, 47.04], [5.15, 7.93, 46.01], [0.95, 9.58, 45.28], [4.06, 7.93, 43.72], [2.13, 9.58, 42.86], [0.2, 7.93, 41.94], [3.3, 9.59, 40.47], [5.24, 7.92, 39.56], [0.97, 9.58, 38.65], [4.08, 7.92, 37.18], [2.14, 9.58, 36.27], [0.2, 7.93, 35.36], [3.3, 9.59, 33.89], [5.24, 7.92, 32.98], [0.97, 9.58, 32.07], [4.08, 7.92, 30.59], [2.15, 9.58, 29.66], [0.24, 7.92, 28.77], [3.45, 9.52, 27.31], [5.42, 7.88, 26.34], [1.11, 9.65, 25.7]], "largest_force_eV_per_A": 0.041}, "notes_on_the_results": {"warnings": ["Alone, the slab of RuSb₂ has states deep in its gap, as a face that isn't fully reconstructed does. Its bare levels, the dipole and the work may therefore be far from a real surface's, and so may the line-up where the crystals hardly bond.", "The joined cell has next to no gap in r²SCAN, so the offsets depend on how the states there are filled."]}, "run_times": ["structure search with the learned potential PET-MAD and D3 (175 atoms): 251 s on 16 vCPUs (AMD EPYC).", "r²SCAN+rVV10 potentials and edges of a bulk crystal in our DFT code, 2 runs (4 to 6 atoms): 4 to 5 s each on 16 vCPUs (AMD EPYC).", "HSE06 band edges of a bulk crystal in our DFT code, 2 runs (4 to 6 atoms): 8 to 38 s each on 16 vCPUs (Intel Xeon).", "r²SCAN+rVV10 relaxation of a slab in our DFT code, 3 runs (63 to 175 atoms): 47 to 954 s each on 16 vCPUs (AMD EPYC, Intel Xeon).", "r²SCAN+rVV10 single point of a slab in our DFT code, 3 runs (63 to 175 atoms): 19 to 299 s each on 16 vCPUs (AMD EPYC, Intel Xeon)."]}